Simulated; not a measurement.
{"property": "nucleation of a metal on a surface: a small cluster, flat against heaped", "metal": "Mn", "atoms": 2, "substrate": "monolayer WSe₂", "series": ["Mn clusters on monolayer WSe₂, by the number of atoms", "Clusters of 2 atoms on monolayer WSe₂, by the metal", "Clusters of 2 Mn atoms, by the substrate"], "slab": "It's one free-standing layer. Its cell has 48 atoms.", "method": "Plane-wave PAW DFT in our DFT code, with a dipole correction, a 2×2 k-mesh and 0.03 eV of Gaussian smearing, from which the energies are extrapolated to none. r²SCAN+rVV10 (cutoff 510 eV) chose the structures. PBEsol (420 eV) and rev-vdW-DF2 (420 eV) relaxed those again wherever they give a value, with no wider search. Each of these has its own lattice constant. HSE06+D3(BJ) (420 eV) gives single points on r²SCAN+rVV10's structures. In our DFT code each final energy had a search for lower electronic states with collinear spins, which doesn't try every magnetic order. There is no spin–orbit, zero-point or thermal term, and no vibrations were calculated. The free atom is in each method's lowest state, which needn't be the real atom's.", "search": "The learned potentials PET-MAD-S v1.6.0 and PET-OMat-S v1.0.0 (with D3) and a third one relaxed 350 random, grown and altered starts, and any that split or came within 4.3 Å of its periodic image was dropped. r²SCAN+rVV10 at 450 eV on a 1×1 k-mesh shifted off Γ began to relax 14 of their low structures, and went on with 9, of which 3 had the full settings. A potential also chose some of the relaxations' steps, but every structure here ends on DFT's own forces (at most 0.06 eV/Å, or 0.08 in the other relaxed methods).", "definitions": "A cluster is heaped if an atom sits on top of others, or stands over 1.2 Å above one and clearly further from the slab, so an upright one counts. Any other is called flat, and can be tilted, puckered or even three-dimensional. Either may be a saddle. One under which a bond of the slab has parted counts apart, as reacted. Reactions, alloying and defects weren't searched for. But for their difference, the energies are of the lower of flat and heaped, and a positive binding is a gain.", "known_errors": "This method missed our own marks against measurements. In r²SCAN+rVV10, dimers' binding on metals had a median error of 47% (0.09 eV; always guessing the measured median gives 34%), too strong in 6 of 14, with the right sign in 10 of 11 changes over 0.1 eV. Lone atoms' binding, nearly all on metals, had a median error of 26% (0.53 eV; always guessing the measured median gives 15%), too strong in 21 of 26, with the right sign in 48 of 62 changes over 0.1 eV. Whether the flat cluster of six is the lower gave the observed wetting in 50 of 59 pairs, and wrongly said 'wets' in 9 and 'does not wet' in 0, while guessing that metals alone are wetted gets 50. No nitride, silica or passivated face was among these. A search of twice the effort from another seed, on 25 random pairs of this sort, ended over 0.1 eV lower for 8 of 129 structures and as much higher for 1 (by at most 1.2 eV, or 11% of that one's binding against free atoms). It found 6 forms that the first hadn't, and missed 3. With a denser mesh (and a metal one layer thicker) or a wider sheet, the binding per atom of 12 clusters of four against free atoms moved by at most 0.09 eV (2%). Heaped less flat moved by at most 0.11 eV (10% of its mean size), but for one case whose new search missed the lowest heap, by 2.0 eV.", "energies_eV": {"heaped less flat, for the whole cluster (positive if flat is lower)": {"r²SCAN+rVV10": 0.52, "PBEsol": 0.66, "rev-vdW-DF2": 0.41, "HSE06+D3(BJ)": 0.53}, "binding per atom, against lone adatoms": {"r²SCAN+rVV10": 0.44, "HSE06+D3(BJ)": 0.31}, "binding of the last atom, against a lone adatom": {"r²SCAN+rVV10": 0.87, "HSE06+D3(BJ)": 0.62}, "binding per atom, against free atoms": {"r²SCAN+rVV10": 0.96, "PBEsol": 1.27, "rev-vdW-DF2": 0.94, "HSE06+D3(BJ)": 0.75}}, "agreement_on_the_sign": {"heaped less flat, for the whole cluster (positive if flat is lower)": "all 4 methods agree", "binding per atom, against lone adatoms": "all 4 methods agree"}, "changes_of_form": ["Of the heaped structures that r²SCAN+rVV10 followed, 4 became flat. So the one that is given may be barely stable, or a saddle."], "structures_in_r²SCAN+rVV10": {"surface_cell_ang": [[13.2, 0.0], [6.6, 11.43]], "flat": {"shape": "a line", "raised_atoms": 0, "distances_between_neighbours_ang": [2.66], "each_atom's_nearest_in_the_slab_ang": ["Se 2.69, Se 2.74, Se 3.05", "Se 2.69, Se 2.74, Se 3.04"], "heights_over_the_clean_slab's_highest_atom_but_H_ang": [2.07, 2.07], "largest_move_of_a_slab_atom_but_H_ang": 0.04, "bader_charge_e": 0.77, "atoms'_Hirshfeld_moments_muB": [4.8, 4.8], "moment_of_the_cell_muB": 10.0, "highest_filled_and_lowest_empty_level_on_the_mesh_from_the_vacuum_eV": [-3.78, -3.53], "binding_within_the_cluster_lifted_off_and_frozen_eV": 0.59, "binding_of_that_frozen_cluster_to_the_slab_eV": 1.33, "distance_to_its_periodic_image_ang": 10.5, "atoms_from_its_middle_ang": ["Mn -0.66 1.15 0.00", "Mn 0.66 -1.15 0.00"], "nearest_slab_atoms_ang": ["Se -0.96 -0.55 -2.06", "Se 2.38 -0.52 -2.04", "Se 0.73 2.32 -2.04", "Se 0.71 -3.40 -2.05", "Se -2.59 2.32 -2.05"]}, "heaped": {"shape": "a line", "raised_atoms": 1, "distances_between_neighbours_ang": [2.61], "each_atom's_nearest_in_the_slab_ang": ["Se 4.47", "Se 2.62, Se 2.81, Se 2.81"], "heights_over_the_clean_slab's_highest_atom_but_H_ang": [4.42, 1.99], "largest_move_of_a_slab_atom_but_H_ang": 0.03, "atoms'_Hirshfeld_moments_muB": [5.1, 4.4], "moment_of_the_cell_muB": 10.0, "highest_filled_and_lowest_empty_level_on_the_mesh_from_the_vacuum_eV": [-3.44, -3.14], "binding_within_the_cluster_lifted_off_and_frozen_eV": 0.6, "binding_of_that_frozen_cluster_to_the_slab_eV": 0.8, "distance_to_its_periodic_image_ang": 12.6, "atoms_from_its_middle_ang": ["Mn 0.40 -0.26 1.22", "Mn -0.40 0.27 -1.22"], "nearest_slab_atoms_ang": ["Se 1.10 -0.59 -3.19", "Se -2.21 -0.59 -3.18", "Se -0.56 2.27 -3.18"]}}, "states_in_HSE06+D3(BJ)": {"flat": {"moment_of_the_cell_muB": 10.0, "highest_filled_and_lowest_empty_level_on_the_mesh_from_the_vacuum_eV": [-3.67, -3.3]}, "heaped": {"moment_of_the_cell_muB": 10.0, "highest_filled_and_lowest_empty_level_on_the_mesh_from_the_vacuum_eV": [-3.44, -2.93]}, "clean slab": {"band_edges_from_the_vacuum_on_a_3x3_mesh_through_Gamma_eV": [-5.48, -3.44]}, "D3's_part_of_heaped_less_flat_which_can_jump_with_coordination_eV": 0.26}, "lone_adatom": {"binding_against_the_free_atom_eV": {"r²SCAN+rVV10": 0.53, "PBEsol": 0.8, "HSE06+D3(BJ)": 0.44}, "in_r²SCAN+rVV10": {"each_atom's_nearest_in_the_slab_ang": ["Se 2.68, Se 2.68, Se 2.72"], "heights_over_the_clean_slab's_highest_atom_but_H_ang": [1.9], "largest_move_of_a_slab_atom_but_H_ang": 0.06, "bader_charge_e": 0.56, "atoms'_Hirshfeld_moments_muB": [5.2], "moment_of_the_cell_muB": 5.0, "highest_filled_and_lowest_empty_level_on_the_mesh_from_the_vacuum_eV": [-3.72, -3.46]}}, "free_atom's_unpaired_electrons": {"r²SCAN+rVV10": 5.0, "PBEsol": 5.0, "rev-vdW-DF2": 5.0, "HSE06+D3(BJ)": 5.0, "r²SCAN+rVV10 in VASP": 5.0}, "clean_slab_in_r²SCAN+rVV10": {"band_edges_from_the_vacuum_on_a_3x3_mesh_through_Gamma_eV": [-5.35, -3.64]}, "run_times": ["relaxations with a learned potential, and not DFT, 6 runs (49 to 50 atoms): 1 to 7 s each on one shared H100.", "search for a cluster's structures on the learned potential PET-MAD-S v1.6.0, 2 runs (49 to 50 atoms): 97 to 199 s each on 8 vCPUs (AMD EPYC).", "search for a cluster's structures on the learned potential PET-OMat-S v1.0.0, 2 runs (49 to 50 atoms): 53 to 216 s each on 8 vCPUs (AMD EPYC, Intel Xeon).", "r²SCAN+rVV10 points of a first look at a cluster, in our DFT code, 6 runs (49 to 50 atoms): 162 to 757 s each on 8 vCPUs (AMD EPYC, Intel Xeon).", "r²SCAN+rVV10 points of a first look at a cluster (first steps chosen on PET-MAD-S v1.6.0, corrected to them), in our DFT code, 8 runs (49 to 50 atoms): 241 to 879 s each on 8 vCPUs (AMD EPYC, AMD EPYC 9755, Intel Xeon).", "r²SCAN+rVV10 points of a first look at a cluster (first steps chosen on PET-OMat-S v1.0.0, corrected to them), in our DFT code, 6 runs (49 to 50 atoms): 172 to 951 s each on 8 vCPUs (AMD EPYC, Intel Xeon).", "r²SCAN+rVV10 points that relax a cluster (first steps chosen on PET-OMat-S v1.0.0, corrected to them), in our DFT code, 6 runs (49 to 50 atoms): 67 to 1,218 s each on 8 vCPUs (AMD EPYC, AMD EPYC 9755, Intel Xeon).", "r²SCAN+rVV10 points that relax a cluster, in our DFT code, 6 runs (49 to 50 atoms): 95 to 1,273 s each on 8 vCPUs (AMD EPYC, Intel Xeon).", "r²SCAN+rVV10 points that relax a cluster (first steps chosen on PET-MAD-S v1.6.0, corrected to them), in our DFT code (50 atoms): 771 s on 8 vCPUs (AMD EPYC).", "r²SCAN+rVV10 points that relax a cluster, with the search for lower states (first steps chosen on PET-OMat-S v1.0.0, corrected to them), in our DFT code, 2 runs (49 to 50 atoms): 721 to 806 s each on 16 vCPUs (AMD EPYC, Intel Xeon).", "r²SCAN+rVV10 points that relax a cluster, with the search for lower states, in our DFT code, 3 runs (49 to 50 atoms): 494 to 906 s each on 16 vCPUs (AMD EPYC, Intel Xeon).", "PBEsol points that relax a cluster, with the search for lower states (first steps chosen on PET-OMat-S v1.0.0, corrected to them), in our DFT code (50 atoms): 370 s on 16 vCPUs (AMD EPYC).", "rev-vdW-DF2 points that relax a cluster, with the search for lower states (first steps chosen on PET-OMat-S v1.0.0, corrected to them), in our DFT code (50 atoms): 367 s on 16 vCPUs (AMD EPYC 9755).", "HSE06+D3(BJ) single point of a cluster on its slab, with the search for lower states, in our DFT code, 3 runs (49 to 50 atoms): 1,447 to 3,383 s each on 32 vCPUs (AMD EPYC, AMD EPYC 9755).", "r²SCAN+rVV10 single points of a cluster lifted off its slab, with the search for lower states, in our DFT code, 2 runs (2 atoms): 276 to 396 s each on 8 vCPUs (Intel Xeon).", "PBEsol points that relax a cluster, with the search for lower states, in our DFT code, 2 runs (49 to 50 atoms): 204 to 486 s each on 16 vCPUs (AMD EPYC, Intel Xeon).", "rev-vdW-DF2 points that relax a cluster, with the search for lower states, in our DFT code, 2 runs (49 to 50 atoms): 201 to 413 s each on 16 vCPUs (AMD EPYC, AMD EPYC 9755).", "r²SCAN+rVV10 scan of a sheet's lattice constant in our DFT code (3 atoms): 15 s on 8 vCPUs (AMD EPYC).", "r²SCAN+rVV10 relaxation of a clean slab in our DFT code (48 atoms): 223 s on 16 vCPUs (AMD EPYC).", "test of whether clusters break a slab's bonds, on the learned potential PET-MAD-S v1.6.0 (52 atoms): 90 s on 4 vCPUs (AMD EPYC).", "test of whether clusters break a slab's bonds, on the learned potential PET-OMat-S v1.0.0 (52 atoms): 55 s on 4 vCPUs (AMD EPYC).", "PBEsol scan of a sheet's lattice constant in our DFT code (3 atoms): 18 s on 8 vCPUs (AMD EPYC).", "PBEsol relaxation of a clean slab in our DFT code, 2 runs (48 atoms): 10 to 51 s each on 16 vCPUs (AMD EPYC).", "rev-vdW-DF2 scan of a sheet's lattice constant in our DFT code (3 atoms): 22 s on 8 vCPUs (AMD EPYC).", "rev-vdW-DF2 relaxation of a clean slab in our DFT code, 2 runs (48 atoms): 14 to 85 s each on 16 vCPUs (AMD EPYC).", "r²SCAN+rVV10 single point of a clean slab, with the search for lower states, in our DFT code (48 atoms): 231 s on 16 vCPUs (AMD EPYC).", "r²SCAN+rVV10 states of a free atom in our DFT code (1 atoms): 39 s on 8 vCPUs (AMD EPYC).", "r²SCAN+rVV10 single point of a clean slab, for its band edges, in our DFT code (48 atoms): 7 s on one H200.", "PBEsol single point of a clean slab, with the search for lower states, in our DFT code (48 atoms): 54 s on 16 vCPUs (AMD EPYC).", "PBEsol states of a free atom in our DFT code (1 atoms): 10 s on 8 vCPUs (AMD EPYC).", "rev-vdW-DF2 single point of a clean slab, with the search for lower states, in our DFT code (48 atoms): 63 s on 16 vCPUs (AMD EPYC).", "rev-vdW-DF2 states of a free atom in our DFT code (1 atoms): 22 s on 8 vCPUs (AMD EPYC).", "HSE06+D3(BJ) single point of a clean slab, with the search for lower states, in our DFT code (48 atoms): 40 s on one H200.", "HSE06+D3(BJ) states of a free atom in our DFT code (1 atoms): 39 s on 8 vCPUs (Intel Xeon).", "HSE06+D3(BJ) single point of a clean slab, for its band edges, in our DFT code (48 atoms): 12 s on one H200."]}